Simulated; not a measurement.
{"material": "P6₃/mmc WS₂(0001) on R-3 ZnPdF₆(01-12)", "family": "junctions of semiconductors and insulators", "design": {"substrate": "ZnPdF6", "film": "WS2", "fit": 1}, "method": "One abrupt interface between two stoichiometric slabs in vacuum, at 0 K, with the film strained to the substrate. Indices are on the axes of each space group's standard setting. Each crystal was relaxed beforehand in r²SCAN+rVV10 in VASP. The learned potential PET-MAD ranked its faces and endings, and with D3 chose the arrangement, and but for magnetic metals and some other magnets set the film's thinning and inner displacements and each slab's far face, which DFT holds as they are. r²SCAN+rVV10 in our DFT code (PAW, 480 eV, dipole correction) relaxed up to 6 Å on each side of the interface, and the same atoms of each slab alone, for up to three pairs of endings. The values are those of the pair with the highest work of separation less the cost of its two cuts, which is the potential's less what the bare slabs gain in DFT. Band edges are those of the unstrained bulk crystals in HSE06, plus any spin–orbit shift from r²SCAN in VASP, lined up by the atoms' potentials in each slab's middle, and followed to the interface along any field there.", "check_against_measurements": {"summary": "The valence offsets were compared with published measurements on 103 pairs, whatever face was measured, and the conduction offsets on 40, many of them derived from measured gaps. They were 0.91 and 0.93 eV off (root mean square). Half of the valence offsets were within 0.38 eV, but 19 missed by over 1 eV, and the worst by 3.9 eV. Sorted afterwards, those with a face that is said to be made neutral by a partly filled plane, or with a warning of a field, did no better than predicting no change, and those with a gap of over 6 eV were about 1.2 eV off. The work and the dipole are unchecked. About a fifth of the library was added after this comparison: most of its magnets, ordered alloys and semimetals, every crystal of over 24 atoms, and those with Pr, Nd or a noble gas.", "properties": {"valence offset": {"bar": "missed, with a mean error in a change of 0.92 eV, against a bar of 0.35 and 1.76 for predicting no change", "least_change_taken_as_resolved": "0.95 eV"}, "conduction offset": {"bar": "missed, with a mean error in a change of 0.70 eV, against a bar of 0.35 and 1.42 for predicting no change", "least_change_taken_as_resolved": "0.95 eV"}}}, "known_limit": "Our DFT code often warns that a k-mesh, which is shifted off Γ, lacks the crystal's symmetry. For 107 bulk crystals with that warning, the HSE06 gaps were within 0.1 eV of VASP's. Its effect on the slabs is untested.", "warnings": ["Nothing tests how far the two crystals would react in time, or whether this interface could be grown. Other faces, endings or oxygen contents can give very different values."], "caution": "Some of these results are doubtful; see the notes after them.", "substrate": {"formula": "ZnPdF6", "space_group": "R-3", "lattice_lengths_A": [4.864, 4.864, 13.649], "face": "(01-12)", "cells_in_the_ending": 1, "outer_planes_before_relaxing": "F, F₂ at 1.2 Å, ZnPd at 1.7 Å, F₂ at 2.3 Å (the cut goes through a plane of F₂, and leaves it partly filled, with F)", "on_the_relaxed_bare_face": "each element's outermost atom lies at a depth of 0.0 Å for F, 1.7 Å for Pd and 1.9 Å for Zn", "hse06_gap_eV": 3.9, "r2scan_rvv10_gap_without_spin_orbit_coupling_eV": 2.19, "spin_orbit_coupling_included": true, "bare_ionisation_energy_eV": 11.01, "bare_electron_affinity_eV": 7.11}, "film": {"formula": "WS2", "space_group": "P6_3/mmc", "lattice_lengths_A": [3.167, 3.167, 12.419], "face": "(0001)", "cells_in_the_ending": 1, "outer_planes_before_relaxing": "S, W at 1.6 Å", "on_the_relaxed_bare_face": "each element's outermost atom lies at a depth of 0.0 Å for S and 1.6 Å for W", "note": "The lattice lengths are the unstrained crystal's, and the bare levels the strained film's.", "hse06_gap_eV": 1.5, "r2scan_rvv10_gap_without_spin_orbit_coupling_eV": 1.11, "spin_orbit_coupling_included": true, "bare_ionisation_energy_eV": 5.44, "bare_electron_affinity_eV": 3.94}, "fit": "6 cells of WS₂(0001) on 2 of ZnPdF₆(01-12), with [1-100] along [01-1-1], in 52.0 Å² and 168 atoms; the film is strained by +2.4% and −2.5% in the plane and +0.7% along its normal", "values": {"valence_offset_eV": 3.35, "conduction_offset_eV": 0.96, "work_of_separation_J_per_m2": 0.31, "shortest_distance_across_A": 2.76, "interface_dipole_eV": -2.21, "alignment": "staggered (type II), with the lower conduction edge in ZnPdF₆ and the higher valence edge in WS₂"}, "standard_errors": {"valence_offset_eV": 0.2, "conduction_offset_eV": 0.2, "interface_dipole_eV": 0.2}, "definitions": {"valence_offset_eV": "The film's valence edge less the substrate's.", "conduction_offset_eV": "The film's conduction edge less the substrate's.", "work_of_separation_J_per_m2": "The energy to part the interface into two relaxed slabs, with the film still strained.", "shortest_distance_across_A": "The shortest distance between an atom of the substrate and one of the film.", "interface_dipole_eV": "How far joining raises the film's levels against the substrate's, from where a common vacuum level puts them.", "standard_errors": "Rough allowances for tied endings, a field in a slab, charge in r²SCAN's bands or a semimetal's gap on the k-mesh. They aren't statistical, and leave out the method's own error."}, "search": ["the learned potential PET-MAD, with D3's dispersion, relaxed 32 placings, and has a work of separation of 0.54 J/m² for this one", "ZnPdF₆ ends, before relaxing and in one cell of its face, in F, F₂ at 1.2 Å, ZnPd at 1.7 Å, F₂ at 2.3 Å (the cut goes through a plane of F₂, and leaves it partly filled, with F)", "WS₂ ends, before relaxing and in one cell of its face, in S, W at 1.6 Å"], "other_endings": [], "bonding": "shortest distance across 2.76 Å (S–F, the film's atom first); contacts within 1.17 times their covalent radii and 0.7 Å of both atoms' shortest: none", "structure": {"cell_A": [[0.0, 5.347, 0.0], [-9.729, 0.0, 0.0], [0.0, 0.0, 60.48]], "symbols": "F F F Zn Pd F F F F F F Zn Pd F F F F F F Zn Pd F F F F F F Zn Pd F F F F F F Zn Pd F F F F F F Zn Pd F F F F F F Zn Pd F F F F F F Zn Pd F F F F F F Zn Pd F F F F F F Zn Pd F F F F F F Zn Pd F F F F F F Zn Pd F F F S W S S W S S W S S W S S W S S W S S W S S W S S W S S W S S W S S W S S W S S W S S W S S W S S W S S W S S W S S W S S W S S W S S W S S W S", "substrate_atoms": 96, "positions_from_the_learned_potential_A": [[-4.17, 2.52, 7.52], [-1.56, 3.33, 8.68], [-0.88, 0.67, 8.67], [-2.36, 4.96, 9.42], [-4.88, 2.31, 9.23], [-4.03, 3.96, 9.76], [-3.33, 1.28, 9.75], [-0.75, 2.07, 11.04], [-1.61, 4.76, 11.21], [-3.97, 0.15, 12.33], [-3.23, 2.87, 12.35], [-4.88, 1.85, 12.89], [-2.43, 4.52, 12.93], [-1.64, 0.83, 13.48], [-0.87, 3.56, 13.5], [-3.2, 4.28, 14.67], [-4.1, 1.62, 14.76], [-1.56, 2.34, 15.94], [-0.8, 5.07, 15.95], [-2.43, 4.05, 16.51], [-4.86, 1.38, 16.51], [-4.07, 3.04, 17.07], [-3.3, 0.42, 17.08], [-0.77, 1.15, 18.25], [-1.66, 3.83, 18.35], [-4.0, 4.55, 19.52], [-3.23, 1.94, 19.54], [-4.86, 0.92, 20.09], [-2.43, 3.59, 20.09], [-1.64, 5.25, 20.65], [-0.87, 2.63, 20.67], [-3.2, 3.36, 21.84], [-4.1, 0.7, 21.93], [-1.56, 1.42, 23.1], [-0.8, 4.15, 23.12], [-2.42, 3.13, 23.69], [-4.86, 0.46, 23.66], [-4.04, 2.1, 24.27], [-3.34, 4.81, 24.3], [-0.84, 0.24, 25.39], [-1.66, 2.95, 25.62], [-3.91, 3.62, 26.98], [-3.19, 0.94, 26.79], [-4.88, 5.32, 27.11], [-2.34, 2.57, 27.39], [-1.44, 4.19, 28.06], [-0.79, 1.53, 27.93], [-3.04, 2.16, 29.11], [-9.03, 2.52, 7.52], [-6.42, 3.33, 8.68], [-5.75, 0.67, 8.67], [-7.23, 4.96, 9.42], [-0.01, 2.31, 9.23], [-8.9, 3.96, 9.76], [-8.2, 1.28, 9.75], [-5.62, 2.07, 11.04], [-6.48, 4.76, 11.21], [-8.84, 0.15, 12.33], [-8.1, 2.87, 12.35], [-0.01, 1.85, 12.89], [-7.29, 4.52, 12.93], [-6.5, 0.83, 13.48], [-5.73, 3.56, 13.5], [-8.06, 4.28, 14.67], [-8.96, 1.62, 14.76], [-6.43, 2.34, 15.94], [-5.66, 5.07, 15.95], [-7.3, 4.05, 16.51], [0.0, 1.38, 16.51], [-8.93, 3.04, 17.07], [-8.17, 0.42, 17.08], [-5.63, 1.15, 18.25], [-6.53, 3.83, 18.35], [-8.86, 4.55, 19.52], [-8.09, 1.94, 19.54], [0.0, 0.92, 20.09], [-7.3, 3.59, 20.09], [-6.5, 5.25, 20.65], [-5.73, 2.63, 20.67], [-8.06, 3.36, 21.84], [-8.96, 0.7, 21.93], [-6.43, 1.42, 23.1], [-5.66, 4.15, 23.12], [-7.29, 3.13, 23.69], [-9.73, 0.46, 23.66], [-8.91, 2.1, 24.27], [-8.19, 4.82, 24.3], [-5.7, 0.2, 25.39], [-6.49, 2.85, 25.58], [-8.78, 3.62, 26.83], [-8.07, 0.95, 26.87], [-0.03, 5.27, 27.1], [-7.22, 2.62, 27.36], [-6.33, 4.25, 27.96], [-5.69, 1.57, 27.98], [-7.95, 2.47, 29.1], [-2.81, 1.85, 52.96], [-1.19, 2.72, 51.39], [-2.81, 1.85, 49.83], [-1.19, 2.72, 46.78], [-2.81, 1.84, 45.22], [-1.19, 2.72, 43.65], [-2.82, 1.84, 40.53], [-1.19, 2.72, 38.97], [-2.82, 1.84, 37.4], [-1.19, 0.99, 34.4], [-2.81, 0.12, 32.84], [-1.19, 0.99, 31.28], [-6.06, 1.85, 52.96], [-4.44, 2.72, 51.39], [-6.06, 1.85, 49.83], [-4.44, 2.72, 46.78], [-6.06, 1.84, 45.22], [-4.44, 2.72, 43.65], [-6.06, 1.84, 40.53], [-4.44, 2.72, 38.97], [-6.06, 1.84, 37.4], [-4.44, 0.99, 34.4], [-6.06, 0.1, 32.84], [-4.44, 0.99, 31.28], [-4.43, 4.52, 52.96], [-2.81, 0.05, 51.39], [-4.44, 4.52, 49.83], [-2.81, 0.05, 46.78], [-4.44, 4.52, 45.22], [-2.81, 0.05, 43.65], [-4.44, 4.51, 40.53], [-2.82, 0.04, 38.97], [-4.44, 4.51, 37.4], [-2.82, 3.67, 34.4], [-4.44, 2.79, 32.84], [-2.82, 3.68, 31.29], [-9.3, 1.85, 52.96], [-7.68, 2.72, 51.39], [-9.3, 1.85, 49.83], [-7.68, 2.72, 46.78], [-9.3, 1.84, 45.22], [-7.68, 2.72, 43.65], [-9.3, 1.84, 40.53], [-7.68, 2.72, 38.97], [-9.3, 1.84, 37.4], [-7.68, 0.99, 34.4], [-9.3, 0.11, 32.84], [-7.68, 0.97, 31.29], [-7.68, 4.52, 52.96], [-6.06, 0.05, 51.39], [-7.68, 4.52, 49.83], [-6.06, 0.05, 46.78], [-7.68, 4.52, 45.22], [-6.06, 0.05, 43.65], [-7.68, 4.51, 40.53], [-6.06, 0.04, 38.97], [-7.68, 4.51, 37.4], [-6.06, 3.66, 34.4], [-7.68, 2.78, 32.83], [-6.06, 3.66, 31.27], [-1.19, 4.52, 52.96], [-9.3, 0.05, 51.39], [-1.19, 4.52, 49.83], [-9.3, 0.05, 46.78], [-1.19, 4.52, 45.22], [-9.3, 0.05, 43.65], [-1.19, 4.51, 40.53], [-9.3, 0.04, 38.97], [-1.19, 4.51, 37.4], [-9.3, 3.66, 34.4], [-1.2, 2.79, 32.84], [-9.31, 3.66, 31.28]], "relaxed_positions_A": [[-4.17, 2.52, 7.52], [-1.56, 3.33, 8.68], [-0.88, 0.67, 8.67], [-2.36, 4.96, 9.42], [-4.88, 2.31, 9.23], [-4.03, 3.96, 9.76], [-3.33, 1.28, 9.75], [-0.75, 2.07, 11.04], [-1.61, 4.76, 11.21], [-3.97, 0.15, 12.33], [-3.23, 2.87, 12.35], [-4.88, 1.85, 12.89], [-2.43, 4.52, 12.93], [-1.64, 0.83, 13.48], [-0.87, 3.56, 13.5], [-3.2, 4.28, 14.67], [-4.1, 1.62, 14.76], [-1.56, 2.34, 15.94], [-0.8, 5.07, 15.95], [-2.43, 4.05, 16.51], [-4.86, 1.38, 16.51], [-4.07, 3.04, 17.07], [-3.3, 0.42, 17.08], [-0.77, 1.15, 18.25], [-1.66, 3.83, 18.35], [-4.0, 4.55, 19.52], [-3.23, 1.94, 19.54], [-4.86, 0.92, 20.09], [-2.43, 3.59, 20.09], [-1.64, 5.25, 20.65], [-0.87, 2.63, 20.67], [-3.2, 3.36, 21.84], [-4.1, 0.7, 21.93], [-1.56, 1.42, 23.1], [-0.8, 4.15, 23.12], [-2.42, 3.13, 23.72], [-4.87, 0.46, 23.66], [-4.06, 2.1, 24.24], [-3.33, 4.83, 24.27], [-0.83, 0.23, 25.38], [-1.66, 2.95, 25.57], [-3.94, 3.63, 26.92], [-3.22, 0.94, 26.75], [-4.89, 5.32, 27.14], [-2.37, 2.57, 27.36], [-1.46, 4.19, 28.01], [-0.8, 1.54, 27.88], [-3.08, 2.18, 29.05], [-9.03, 2.52, 7.52], [-6.42, 3.33, 8.68], [-5.75, 0.67, 8.67], [-7.23, 4.96, 9.42], [-0.01, 2.31, 9.23], [-8.9, 3.96, 9.76], [-8.2, 1.28, 9.75], [-5.62, 2.07, 11.04], [-6.48, 4.76, 11.21], [-8.84, 0.15, 12.33], [-8.1, 2.87, 12.35], [-0.01, 1.85, 12.89], [-7.29, 4.52, 12.93], [-6.5, 0.83, 13.48], [-5.73, 3.56, 13.5], [-8.06, 4.28, 14.67], [-8.96, 1.62, 14.76], [-6.43, 2.34, 15.94], [-5.66, 5.07, 15.95], [-7.3, 4.05, 16.51], [0.0, 1.38, 16.51], [-8.93, 3.04, 17.07], [-8.17, 0.42, 17.08], [-5.63, 1.15, 18.25], [-6.53, 3.83, 18.35], [-8.86, 4.55, 19.52], [-8.09, 1.94, 19.54], [0.0, 0.92, 20.09], [-7.3, 3.59, 20.09], [-6.5, 5.25, 20.65], [-5.73, 2.63, 20.67], [-8.06, 3.36, 21.84], [-8.96, 0.7, 21.93], [-6.43, 1.42, 23.1], [-5.66, 4.15, 23.12], [-7.29, 3.13, 23.71], [-9.73, 0.46, 23.66], [-8.93, 2.1, 24.24], [-8.19, 4.83, 24.26], [-5.69, 0.2, 25.38], [-6.49, 2.85, 25.53], [-8.79, 3.63, 26.76], [-8.09, 0.94, 26.82], [-0.04, 5.26, 27.13], [-7.24, 2.62, 27.32], [-6.37, 4.27, 27.91], [-5.7, 1.58, 27.93], [-7.99, 2.46, 29.03], [-2.81, 1.81, 53.15], [-1.19, 2.68, 51.59], [-2.81, 1.81, 50.03], [-1.19, 2.68, 46.98], [-2.81, 1.8, 45.42], [-1.19, 2.68, 43.85], [-2.82, 1.8, 40.73], [-1.19, 2.68, 39.16], [-2.82, 1.8, 37.6], [-1.19, 1.01, 34.46], [-2.81, 0.14, 32.9], [-1.19, 1.01, 31.33], [-6.06, 1.81, 53.15], [-4.44, 2.68, 51.59], [-6.06, 1.81, 50.03], [-4.44, 2.68, 46.98], [-6.06, 1.8, 45.42], [-4.44, 2.68, 43.85], [-6.06, 1.8, 40.73], [-4.44, 2.68, 39.16], [-6.06, 1.8, 37.6], [-4.44, 1.01, 34.45], [-6.06, 0.12, 32.9], [-4.44, 1.0, 31.33], [-4.43, 4.48, 53.15], [-2.81, 0.01, 51.59], [-4.44, 4.48, 50.03], [-2.82, 0.01, 46.98], [-4.44, 4.48, 45.42], [-2.81, 0.01, 43.85], [-4.44, 4.47, 40.73], [-2.82, 0.0, 39.16], [-4.44, 4.47, 37.6], [-2.82, 3.68, 34.45], [-4.44, 2.8, 32.89], [-2.81, 3.7, 31.34], [-9.3, 1.81, 53.15], [-7.68, 2.68, 51.59], [-9.3, 1.81, 50.03], [-7.68, 2.68, 46.98], [-9.3, 1.8, 45.42], [-7.68, 2.68, 43.85], [-9.3, 1.8, 40.73], [-7.68, 2.68, 39.16], [-9.3, 1.8, 37.6], [-7.68, 1.0, 34.46], [-9.3, 0.13, 32.9], [-7.68, 0.99, 31.34], [-7.68, 4.48, 53.15], [-6.06, 0.01, 51.59], [-7.68, 4.48, 50.03], [-6.06, 0.01, 46.98], [-7.68, 4.48, 45.42], [-6.06, 0.01, 43.85], [-7.68, 4.47, 40.73], [-6.06, 0.0, 39.16], [-7.68, 4.47, 37.6], [-6.06, 3.67, 34.45], [-7.68, 2.8, 32.89], [-6.06, 3.67, 31.32], [-1.19, 4.48, 53.15], [-9.3, 0.01, 51.59], [-1.19, 4.48, 50.03], [-9.3, 0.01, 46.98], [-1.19, 4.48, 45.42], [-9.3, 0.01, 43.85], [-1.19, 4.47, 40.73], [-9.3, 0.0, 39.16], [-1.19, 4.47, 37.6], [-9.3, 3.67, 34.45], [-1.19, 2.81, 32.89], [-9.3, 3.68, 31.33]], "largest_force_eV_per_A": 0.019}, "notes_on_the_results": {"warnings": ["ZnPdF₆'s bare levels, and so the dipole, are those of its partly filled plane, and may be far from a real surface's. So may the line-up, where the crystals hardly bond.", "In r²SCAN's narrower gaps the two crystals' bands overlap, so charge that passes between them may make the offsets too small.", "The joined cell has rearranged, moving an atom of S in WS₂ by 1.7 Å, and another search could end elsewhere.", "Alone, the slab of WS₂ has rearranged, moving an atom of S by 1.7 Å, much as in the joined cell. Its bare levels are that slab's, and the work is measured against it."]}, "run_times": ["structure search with the learned potential PET-MAD and D3 (168 atoms): 426 s on 16 vCPUs (AMD EPYC).", "r²SCAN+rVV10 potentials and edges of a bulk crystal in our DFT code, 2 runs (6 to 8 atoms): 7 to 8 s each on 16 vCPUs (AMD EPYC).", "HSE06 band edges of a bulk crystal in our DFT code, 2 runs (6 to 8 atoms): 10 to 15 s each on 16 vCPUs (AMD EPYC).", "r²SCAN+rVV10 relaxation of a slab in our DFT code, 3 runs (72 to 168 atoms): 104 to 606 s each on 16 vCPUs (AMD EPYC, Intel Xeon).", "r²SCAN+rVV10 single point of a slab in our DFT code, 3 runs (72 to 168 atoms): 25 to 146 s each on 16 vCPUs (AMD EPYC)."]}